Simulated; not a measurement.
{"series": "Selective deposition: MoO₂Cl₂ [dichlorodioxomolybdenum] on a layer of each inhibitor on amorphous Ta₂O₅ with 4.7 OH per nm²", "what_changes": "the inhibitor", "about": "These values are gathered from the members' own records, and the series may have further members that aren't given here. A pair of members is compared in the methods that have both. The methods disagree on it if two put it in opposite orders, each by more than any stated margin, and it's otherwise too close to tell if one is within that margin. Signs are counted likewise. A percentage is null where the mean size is within the margin. Agreement between methods doesn't show that they're right.", "quantities": [{"quantity": "the whole precursor's adsorption energy on the full layer, in eV", "methods_and_checks": ["Plane-wave PAW DFT on slabs in the DFT code. Learned potentials proposed the structures, r²SCAN+rVV10 converged them, and any other method is a single point on those. Energies have no zero-point terms. Each member has the fastest of its searched reactions, by transition-state theory at 250 °C and 10 Pa, so the sort can change along the series. A product can fall back until its by-product leaves, or until a further step uses it up, which is assumed to take a second. An H atom that splits off an arriving molecule on a metal is assumed not to return. The layer is one packing in a small periodic cell, on an ideal slab, and a missing molecule repeats in every cell. A real layer has a range of gaps, and boundaries and dirt, and can spread aside to make room. A co-reactant can also change it, as by hydrolysing a silane's remaining ligands. So these numbers don't say whether a real film grows. No barrier in a layer has been checked against a measurement. Forty cases on layers were searched again, from another seed and with twice the effort. In r²SCAN+rVV10, 76 bound states moved by 0.06 eV on average (5% of the binding), and three were lower by 0.2 to 0.9 eV. 126 reactions' tops moved by 0.15 eV (13% of their mean distance from the gas's level): 12 were lower by 0.2 to 1.3 eV, and 14 higher by 0.2 to 1.0. So the fastest rate at 250 °C moved over a hundredfold on 17 of 75 faces. Both searches share their potentials and their rules for sites, and can miss the same path. These are calculated steps on ideal slabs, and no forecast of whether or where a film grows, even where the methods agree. A rule that we built on such steps called 22 of 50 published cases of selective deposition rightly (44%), where always saying “no selectivity” gets 25."], "members": [{"member": "AcOH [acetic acid]", "r²SCAN+rVV10": -1.37, "rev-vdW-DF2": -1.05, "optB88-vdW": -1.29, "HSE06-D3(BJ)": -1.42, "ωB97M-V": -1.42}, {"member": "BuSH [butanethiol]", "r²SCAN+rVV10": -0.99, "rev-vdW-DF2": -0.74, "optB88-vdW": -0.92, "HSE06-D3(BJ)": -1.14, "ωB97M-V": -1.01}, {"member": "EtOH [ethanol]", "r²SCAN+rVV10": -0.89, "rev-vdW-DF2": -0.66, "optB88-vdW": -0.91, "HSE06-D3(BJ)": -0.93, "ωB97M-V": -0.98}, {"member": "Hacac [acetylacetone (enol)]", "r²SCAN+rVV10": -1.02, "rev-vdW-DF2": -0.79, "optB88-vdW": -1.01, "HSE06-D3(BJ)": -1.13}, {"member": "Si(nPr)(OMe)₃ [trimethoxy(propyl)silane]", "r²SCAN+rVV10": -0.98, "rev-vdW-DF2": -0.81, "optB88-vdW": -0.98, "HSE06-D3(BJ)": -1.09, "ωB97M-V": -0.94}, {"member": "SiMe₂(NMe₂)₂ [bis(dimethylamino)dimethylsilane]", "r²SCAN+rVV10": -0.93, "rev-vdW-DF2": -0.72, "optB88-vdW": -0.92, "HSE06-D3(BJ)": -0.92}, {"member": "SiMe₃(NMe₂) [(dimethylamino)trimethylsilane]", "r²SCAN+rVV10": -0.4, "rev-vdW-DF2": -0.35, "optB88-vdW": -0.53, "HSE06-D3(BJ)": -0.55, "ωB97M-V": -0.44}, {"member": "aniline", "r²SCAN+rVV10": -0.54, "rev-vdW-DF2": -0.44, "optB88-vdW": -0.61, "HSE06-D3(BJ)": -0.67}, {"member": "hexyne [3-hexyne]", "r²SCAN+rVV10": -0.58, "rev-vdW-DF2": -0.31, "optB88-vdW": -0.58, "HSE06-D3(BJ)": -0.66}]}, {"quantity": "the energy of the fastest reaction's top on the full layer, from the reactants, in eV"}, {"quantity": "the whole precursor's adsorption energy on the layer with one molecule missing, in eV", "methods_and_checks": ["Plane-wave PAW DFT on slabs in the DFT code. Learned potentials proposed the structures, r²SCAN+rVV10 converged them, and any other method is a single point on those. Energies have no zero-point terms. Each member has the fastest of its searched reactions, by transition-state theory at 250 °C and 10 Pa, so the sort can change along the series. A product can fall back until its by-product leaves, or until a further step uses it up, which is assumed to take a second. An H atom that splits off an arriving molecule on a metal is assumed not to return. The layer is one packing in a small periodic cell, on an ideal slab, and a missing molecule repeats in every cell. A real layer has a range of gaps, and boundaries and dirt, and can spread aside to make room. A co-reactant can also change it, as by hydrolysing a silane's remaining ligands. So these numbers don't say whether a real film grows. No barrier in a layer has been checked against a measurement. Forty cases on layers were searched again, from another seed and with twice the effort. In r²SCAN+rVV10, 76 bound states moved by 0.06 eV on average (5% of the binding), and three were lower by 0.2 to 0.9 eV. 126 reactions' tops moved by 0.15 eV (13% of their mean distance from the gas's level): 12 were lower by 0.2 to 1.3 eV, and 14 higher by 0.2 to 1.0. So the fastest rate at 250 °C moved over a hundredfold on 17 of 75 faces. Both searches share their potentials and their rules for sites, and can miss the same path. These are calculated steps on ideal slabs, and no forecast of whether or where a film grows, even where the methods agree. A rule that we built on such steps called 22 of 50 published cases of selective deposition rightly (44%), where always saying “no selectivity” gets 25."], "members": [{"member": "AcOH [acetic acid]", "r²SCAN+rVV10": -1.82, "rev-vdW-DF2": -1.46, "optB88-vdW": -1.76, "HSE06-D3(BJ)": -1.91, "ωB97M-V": -1.81}, {"member": "BuSH [butanethiol]", "r²SCAN+rVV10": -0.98, "rev-vdW-DF2": -0.72, "optB88-vdW": -0.99, "HSE06-D3(BJ)": -1.12}, {"member": "EtOH [ethanol]", "r²SCAN+rVV10": -1.22, "rev-vdW-DF2": -0.9, "optB88-vdW": -1.16, "HSE06-D3(BJ)": -1.0, "ωB97M-V": -1.16}, {"member": "Hacac [acetylacetone (enol)]", "r²SCAN+rVV10": -1.6, "rev-vdW-DF2": -1.33, "optB88-vdW": -1.56, "HSE06-D3(BJ)": -1.67, "ωB97M-V": -1.57}, {"member": "Si(nPr)(OMe)₃ [trimethoxy(propyl)silane]", "r²SCAN+rVV10": -1.18, "rev-vdW-DF2": -0.98, "optB88-vdW": -1.18, "HSE06-D3(BJ)": -1.31, "ωB97M-V": -1.2}, {"member": "SiMe₂(NMe₂)₂ [bis(dimethylamino)dimethylsilane]", "r²SCAN+rVV10": -0.46, "rev-vdW-DF2": -0.4, "optB88-vdW": -0.58, "HSE06-D3(BJ)": -0.57}, {"member": "SiMe₃(NMe₂) [(dimethylamino)trimethylsilane]", "r²SCAN+rVV10": -0.81, "rev-vdW-DF2": -0.61, "optB88-vdW": -0.82, "HSE06-D3(BJ)": -0.9}, {"member": "aniline", "r²SCAN+rVV10": -0.65, "rev-vdW-DF2": -0.47, "optB88-vdW": -0.7, "HSE06-D3(BJ)": -0.76}, {"member": "hexyne [3-hexyne]", "r²SCAN+rVV10": -1.32, "rev-vdW-DF2": -1.13, "optB88-vdW": -1.34, "HSE06-D3(BJ)": -1.31}]}, {"quantity": "the energy of the fastest reaction's top on the layer with one molecule missing, from the reactants, in eV"}]}